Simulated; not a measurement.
{"material": "P-3m1 MgAl₂C₂(10-11) on Ibam Ba₂ZnAs₂(010)", "family": "junctions of semiconductors and insulators", "design": {"substrate": "Ba2ZnAs2", "film": "MgAl2C2", "fit": 1}, "method": "One abrupt interface between two stoichiometric slabs in vacuum, at 0 K, with the film strained to the substrate. Indices are on the axes of each space group's standard setting. Each crystal was relaxed beforehand in r²SCAN+rVV10 in VASP. The learned potential PET-MAD ranked its faces and endings, and with D3 chose the arrangement, and but for magnetic metals and some other magnets set the film's thinning and inner displacements and each slab's far face, which DFT holds as they are. r²SCAN+rVV10 in our DFT code (PAW, 480 eV, dipole correction) relaxed up to 6 Å on each side of the interface, and the same atoms of each slab alone, for up to three pairs of endings. The values are those of the pair with the highest work of separation less the cost of its two cuts, which is the potential's less what the bare slabs gain in DFT. Band edges are those of the unstrained bulk crystals in HSE06, plus any spin–orbit shift from r²SCAN in VASP, lined up by the atoms' potentials in each slab's middle, and followed to the interface along any field there.", "check_against_measurements": {"summary": "The valence offsets were compared with published measurements on 103 pairs, whatever face was measured, and the conduction offsets on 40, many of them derived from measured gaps. They were 0.91 and 0.93 eV off (root mean square). Half of the valence offsets were within 0.38 eV, but 19 missed by over 1 eV, and the worst by 3.9 eV. Sorted afterwards, those with a face that is said to be made neutral by a partly filled plane, or with a warning of a field, did no better than predicting no change, and those with a gap of over 6 eV were about 1.2 eV off. The work and the dipole are unchecked. About a fifth of the library was added after this comparison: most of its magnets, ordered alloys and semimetals, every crystal of over 24 atoms, and those with Pr, Nd or a noble gas.", "properties": {"valence offset": {"bar": "missed, with a mean error in a change of 0.92 eV, against a bar of 0.35 and 1.76 for predicting no change", "least_change_taken_as_resolved": "0.95 eV"}, "conduction offset": {"bar": "missed, with a mean error in a change of 0.70 eV, against a bar of 0.35 and 1.42 for predicting no change", "least_change_taken_as_resolved": "0.95 eV"}}}, "known_limit": "Our DFT code often warns that a k-mesh, which is shifted off Γ, lacks the crystal's symmetry. For 107 bulk crystals with that warning, the HSE06 gaps were within 0.1 eV of VASP's. Its effect on the slabs is untested.", "warnings": ["Nothing tests how far the two crystals would react in time, or whether this interface could be grown. Other faces, endings or oxygen contents can give very different values."], "caution": "Some of these results are doubtful; see the notes after them.", "substrate": {"formula": "Ba2ZnAs2", "space_group": "Ibam", "lattice_lengths_A": [6.881, 13.437, 6.543], "face": "(010)", "cells_in_the_ending": 1, "outer_planes_before_relaxing": "Ba₂, As₂ at 0.4 Å, Zn₂ at 1.9 Å", "on_the_relaxed_bare_face": "each element's outermost atom lies at a depth of 0.0 Å for Ba, 0.4 Å for As and 1.9 Å for Zn", "hse06_gap_eV": 1.12, "r2scan_rvv10_gap_without_spin_orbit_coupling_eV": 0.87, "spin_orbit_coupling_included": true, "bare_ionisation_energy_eV": 2.95, "bare_electron_affinity_eV": 1.84}, "film": {"formula": "MgAl2C2", "space_group": "P-3m1", "lattice_lengths_A": [3.366, 3.366, 5.76], "face": "(10-11)", "cells_in_the_ending": 1, "outer_planes_before_relaxing": "Al, MgC at 0.7 Å, C at 1.0 Å, Al at 1.6 Å", "on_the_relaxed_bare_face": "each element's outermost atom lies at a depth of 0.0 Å for Al, 0.4 Å for C and 0.6 Å for Mg", "note": "The lattice lengths are the unstrained crystal's, and the bare levels the strained film's.", "hse06_gap_eV": 2.53, "r2scan_rvv10_gap_without_spin_orbit_coupling_eV": 2.13, "spin_orbit_coupling_included": false, "bare_ionisation_energy_eV": 4.28, "bare_electron_affinity_eV": 1.75}, "fit": "4 cells of MgAl₂C₂(10-11) on 2 of Ba₂ZnAs₂(010), with [1-210] along [100], in 90.0 Å² and 220 atoms; the film is strained by +2.2% and +1.4% in the plane and −1.5% along its normal", "values": {"valence_offset_eV": -0.03, "conduction_offset_eV": 1.38, "work_of_separation_J_per_m2": 0.71, "shortest_distance_across_A": 2.58, "interface_dipole_eV": 1.29, "alignment": "between types I and II, as the two valence edges are nearly level"}, "standard_errors": {}, "definitions": {"valence_offset_eV": "The film's valence edge less the substrate's.", "conduction_offset_eV": "The film's conduction edge less the substrate's.", "work_of_separation_J_per_m2": "The energy to part the interface into two relaxed slabs, with the film still strained.", "shortest_distance_across_A": "The shortest distance between an atom of the substrate and one of the film.", "interface_dipole_eV": "How far joining raises the film's levels against the substrate's, from where a common vacuum level puts them."}, "search": ["the learned potential PET-MAD, with D3's dispersion, relaxed 32 placings, and has a work of separation of 0.73 J/m² for this one", "Ba₂ZnAs₂ ends, before relaxing and in one cell of its face, in Ba₂, As₂ at 0.4 Å, Zn₂ at 1.9 Å", "MgAl₂C₂ ends, before relaxing and in one cell of its face, in Al, MgC at 0.7 Å, C at 1.0 Å, Al at 1.6 Å"], "other_endings": [], "bonding": "shortest distance across 2.58 Å (Al–As, the film's atom first); contacts within 1.17 times their covalent radii and 0.7 Å of both atoms' shortest: Al–As 2.2 per nm² at 2.58–2.74 Å, Mg–As 1.1 per nm² at 2.73 Å, Al–Ba 4.4 per nm² at 3.03–3.93 Å, Mg–Ba 3.3 per nm² at 3.21–3.57 Å, C–Ba 3.3 per nm² at 3.27–3.36 Å", "structure": {"cell_A": [[0.0, 6.881, 0.0], [-13.086, 0.0, 0.0], [0.0, 0.0, 56.0]], "symbols": "Ba Ba As As Zn Zn As As Ba Ba Ba Ba As As Zn Zn As As Ba Ba Ba Ba As As Zn Zn As As Ba Ba Ba Ba As As Zn Zn As As Ba Ba Ba Ba As As Zn Zn As As Ba Ba Ba Ba As As Zn Zn As As Ba Ba Ba Ba As As Zn Zn As As Ba Ba Ba Ba As As Zn Zn As As Ba Ba Al C Mg C Al Al C Mg C Al Al C Mg C Al Al C Mg C Al Al C Mg C Al Al C Mg C Al Al C Mg C Al Al C Mg C Al Al C Mg C Al Al C Mg C Al Al C Mg C Al Al C Mg C Al Al C Mg C Al Al C Mg C Al Al C Mg C Al Al C Mg C Al Al C Mg C Al Al C Mg C Al Al C Mg C Al Al C Mg C Al Al C Mg C Al Al C Mg C Al Al C Mg C Al Al C Mg C Al Al C Mg C Al Al C Mg C Al Al C Mg C Al Al C Mg C Al", "substrate_atoms": 80, "positions_from_the_learned_potential_A": [[-6.54, 5.43, 6.53], [-3.27, 1.46, 6.53], [-3.28, 4.83, 6.98], [-0.0, 2.06, 6.98], [-4.9, 3.45, 8.43], [-1.64, 3.45, 8.43], [-3.27, 2.05, 9.81], [-6.54, 4.84, 9.82], [-0.0, 1.34, 10.27], [-3.27, 5.55, 10.27], [-3.27, 2.1, 13.22], [-6.54, 4.78, 13.22], [-0.0, 1.39, 13.64], [-3.27, 5.5, 13.64], [-1.64, 6.88, 15.09], [-4.91, 6.88, 15.09], [-6.54, 5.5, 16.53], [-3.27, 1.39, 16.53], [-3.27, 4.78, 16.96], [-0.0, 2.1, 16.96], [-6.54, 5.54, 19.94], [-3.27, 1.34, 19.94], [-3.27, 4.83, 20.36], [-0.0, 2.06, 20.36], [-4.91, 3.44, 21.8], [-1.64, 3.44, 21.8], [-3.27, 2.06, 23.25], [-6.54, 4.83, 23.25], [-0.0, 1.34, 23.67], [-3.27, 5.54, 23.67], [-3.3, 2.07, 26.55], [-6.57, 4.83, 26.61], [-0.05, 1.51, 27.13], [-3.3, 5.58, 27.0], [-1.61, 0.06, 28.51], [-4.94, 0.05, 28.56], [-6.57, 5.44, 29.87], [-3.3, 1.13, 30.16], [-3.24, 4.61, 30.02], [-13.05, 1.95, 30.6], [-0.0, 5.43, 6.53], [-9.81, 1.46, 6.53], [-9.82, 4.83, 6.98], [-6.54, 2.06, 6.98], [-11.45, 3.45, 8.43], [-8.18, 3.45, 8.43], [-9.81, 2.05, 9.81], [-0.0, 4.84, 9.82], [-6.54, 1.34, 10.27], [-9.82, 5.55, 10.27], [-9.81, 2.1, 13.22], [-13.09, 4.78, 13.22], [-6.54, 1.39, 13.64], [-9.81, 5.5, 13.64], [-8.18, 6.88, 15.09], [-11.45, 6.88, 15.09], [-13.09, 5.5, 16.53], [-9.81, 1.39, 16.53], [-9.81, 4.78, 16.96], [-6.54, 2.1, 16.96], [-13.09, 5.54, 19.94], [-9.81, 1.34, 19.94], [-9.81, 4.83, 20.36], [-6.54, 2.06, 20.36], [-11.45, 3.44, 21.8], [-8.18, 3.44, 21.8], [-9.81, 2.06, 23.25], [-13.09, 4.83, 23.25], [-6.54, 1.34, 23.67], [-9.81, 5.54, 23.67], [-9.82, 2.14, 26.62], [-0.02, 4.81, 26.62], [-6.53, 1.48, 27.17], [-9.82, 5.61, 27.05], [-8.15, 0.07, 28.54], [-11.54, 0.06, 28.45], [-0.02, 5.56, 29.9], [-9.81, 1.44, 29.9], [-9.96, 4.83, 30.2], [-6.54, 2.21, 30.49], [-2.53, 6.58, 49.47], [-3.4, 4.85, 49.05], [-5.44, 6.59, 48.86], [-0.66, 6.58, 48.64], [-1.43, 4.86, 47.97], [-3.92, 4.86, 47.1], [-4.77, 6.58, 46.47], [-6.66, 4.86, 46.24], [-1.97, 4.86, 46.04], [-2.83, 6.58, 45.45], [-5.28, 6.58, 44.52], [-6.13, 4.85, 43.89], [-1.45, 4.86, 43.7], [-3.32, 6.59, 43.51], [-4.17, 4.86, 42.89], [-6.61, 4.86, 41.95], [-0.92, 4.85, 41.33], [-2.79, 6.58, 41.14], [-4.65, 4.86, 40.95], [-5.5, 6.58, 40.32], [-1.4, 4.86, 39.39], [-2.25, 6.57, 38.76], [-4.12, 4.86, 38.58], [-5.99, 6.59, 38.39], [-0.31, 6.56, 37.76], [-2.75, 6.57, 36.83], [-3.64, 4.88, 36.15], [-5.47, 6.57, 36.03], [-0.8, 6.56, 35.82], [-1.72, 4.9, 35.12], [-4.21, 4.95, 34.12], [-4.94, 6.72, 33.54], [-0.21, 6.51, 33.33], [-2.25, 4.97, 33.13], [-3.04, 6.81, 32.53], [-9.07, 1.41, 49.47], [-9.94, 6.57, 49.05], [-11.98, 1.43, 48.86], [-7.2, 1.42, 48.64], [-7.98, 6.58, 47.97], [-10.47, 6.58, 47.1], [-11.32, 1.42, 46.47], [-0.11, 6.58, 46.24], [-8.52, 6.58, 46.04], [-9.38, 1.42, 45.45], [-11.82, 1.42, 44.52], [-12.67, 6.57, 43.89], [-8.0, 6.58, 43.7], [-9.86, 1.42, 43.51], [-10.71, 6.58, 42.89], [-0.07, 6.58, 41.95], [-7.46, 6.57, 41.33], [-9.33, 1.42, 41.14], [-11.2, 6.59, 40.95], [-12.05, 1.42, 40.32], [-7.94, 6.58, 39.39], [-8.8, 1.41, 38.76], [-10.66, 6.58, 38.58], [-12.53, 1.42, 38.39], [-6.83, 1.43, 37.76], [-9.26, 1.4, 36.82], [-10.15, 6.59, 36.19], [-11.96, 1.35, 36.08], [-7.32, 1.42, 35.82], [-8.16, 6.56, 35.15], [-10.7, 6.58, 34.23], [-11.54, 1.34, 33.5], [-6.67, 1.62, 33.67], [-8.68, 6.56, 33.19], [-9.62, 1.32, 32.45], [-2.53, 3.14, 49.47], [-3.4, 1.41, 49.05], [-5.44, 3.15, 48.86], [-0.66, 3.14, 48.64], [-1.43, 1.42, 47.97], [-3.92, 1.42, 47.1], [-4.77, 3.14, 46.47], [-6.66, 1.41, 46.24], [-1.97, 1.42, 46.04], [-2.83, 3.14, 45.45], [-5.28, 3.14, 44.52], [-6.13, 1.41, 43.89], [-1.45, 1.42, 43.7], [-3.32, 3.14, 43.51], [-4.17, 1.42, 42.89], [-6.61, 1.42, 41.95], [-0.92, 1.41, 41.33], [-2.79, 3.14, 41.14], [-4.65, 1.42, 40.95], [-5.5, 3.14, 40.32], [-1.4, 1.42, 39.39], [-2.25, 3.13, 38.76], [-4.12, 1.42, 38.58], [-5.99, 3.14, 38.39], [-0.3, 3.15, 37.76], [-2.75, 3.16, 36.81], [-3.58, 1.42, 36.24], [-5.44, 3.25, 36.01], [-0.82, 3.18, 35.82], [-1.6, 1.4, 35.23], [-4.08, 1.43, 34.31], [-4.84, 3.13, 33.56], [-0.09, 3.1, 33.67], [-1.99, 1.45, 33.3], [-2.93, 3.11, 32.87], [-9.07, 4.86, 49.47], [-9.94, 3.13, 49.05], [-11.98, 4.87, 48.86], [-7.2, 4.86, 48.64], [-7.98, 3.14, 47.97], [-10.47, 3.14, 47.1], [-11.32, 4.86, 46.47], [-0.11, 3.13, 46.24], [-8.52, 3.14, 46.04], [-9.38, 4.86, 45.45], [-11.82, 4.86, 44.52], [-12.67, 3.13, 43.89], [-8.0, 3.14, 43.7], [-9.86, 4.86, 43.51], [-10.71, 3.14, 42.89], [-0.07, 3.14, 41.95], [-7.46, 3.13, 41.33], [-9.33, 4.86, 41.14], [-11.2, 3.14, 40.95], [-12.05, 4.86, 40.32], [-7.94, 3.14, 39.39], [-8.8, 4.85, 38.76], [-10.66, 3.14, 38.58], [-12.53, 4.86, 38.39], [-6.86, 4.86, 37.78], [-9.29, 4.86, 36.82], [-10.13, 3.1, 36.22], [-12.0, 4.82, 35.99], [-7.37, 4.87, 35.87], [-8.16, 3.16, 35.19], [-10.62, 2.94, 34.26], [-11.35, 4.75, 33.67], [-6.6, 5.74, 32.53], [-8.68, 2.94, 33.23], [-9.37, 4.75, 33.18]], "relaxed_positions_A": [[-6.54, 5.43, 6.53], [-3.27, 1.46, 6.53], [-3.28, 4.83, 6.98], [-0.0, 2.06, 6.98], [-4.9, 3.45, 8.43], [-1.64, 3.45, 8.43], [-3.27, 2.05, 9.81], [-6.54, 4.84, 9.82], [-0.0, 1.34, 10.27], [-3.27, 5.55, 10.27], [-3.27, 2.1, 13.22], [-6.54, 4.78, 13.22], [0.0, 1.39, 13.64], [-3.27, 5.5, 13.64], [-1.64, 6.88, 15.09], [-4.91, 6.88, 15.09], [-6.54, 5.5, 16.53], [-3.27, 1.39, 16.53], [-3.27, 4.78, 16.96], [0.0, 2.1, 16.96], [-6.54, 5.54, 19.94], [-3.27, 1.34, 19.94], [-3.27, 4.83, 20.36], [0.0, 2.06, 20.36], [-4.91, 3.44, 21.8], [-1.64, 3.44, 21.8], [-3.27, 2.06, 23.25], [-6.54, 4.83, 23.25], [0.0, 1.34, 23.67], [-3.27, 5.54, 23.67], [-3.29, 2.04, 26.61], [-6.55, 4.81, 26.64], [-0.04, 1.48, 27.1], [-3.29, 5.53, 26.98], [-1.6, 0.02, 28.5], [-4.94, 0.01, 28.55], [-6.56, 5.42, 29.9], [-3.28, 1.13, 30.12], [-3.23, 4.64, 30.06], [-13.05, 1.91, 30.64], [-0.0, 5.43, 6.53], [-9.81, 1.46, 6.53], [-9.82, 4.83, 6.98], [-6.54, 2.06, 6.98], [-11.45, 3.45, 8.43], [-8.18, 3.45, 8.43], [-9.81, 2.05, 9.81], [-0.0, 4.84, 9.82], [-6.54, 1.34, 10.27], [-9.82, 5.55, 10.27], [-9.81, 2.1, 13.22], [-13.09, 4.78, 13.22], [-6.54, 1.39, 13.64], [-9.81, 5.5, 13.64], [-8.18, 6.88, 15.09], [-11.45, 6.88, 15.09], [-13.09, 5.5, 16.53], [-9.81, 1.39, 16.53], [-9.81, 4.78, 16.96], [-6.54, 2.1, 16.96], [-13.09, 5.54, 19.94], [-9.81, 1.34, 19.94], [-9.81, 4.83, 20.36], [-6.54, 2.06, 20.36], [-11.45, 3.44, 21.8], [-8.18, 3.44, 21.8], [-9.81, 2.06, 23.25], [-13.09, 4.83, 23.25], [-6.54, 1.34, 23.67], [-9.81, 5.54, 23.67], [-9.81, 2.11, 26.65], [-0.01, 4.78, 26.65], [-6.52, 1.46, 27.15], [-9.81, 5.59, 27.02], [-8.13, 0.06, 28.54], [-11.54, 0.05, 28.46], [-0.01, 5.53, 29.91], [-9.8, 1.43, 29.92], [-9.93, 4.83, 30.17], [-6.5, 2.15, 30.55], [-2.54, 6.59, 49.5], [-3.4, 4.87, 49.09], [-5.44, 6.6, 48.89], [-0.66, 6.59, 48.68], [-1.44, 4.87, 48.01], [-3.93, 4.87, 47.14], [-4.78, 6.59, 46.5], [-6.66, 4.87, 46.28], [-1.98, 4.87, 46.08], [-2.84, 6.59, 45.48], [-5.28, 6.59, 44.55], [-6.13, 4.86, 43.93], [-1.46, 4.87, 43.74], [-3.33, 6.6, 43.55], [-4.18, 4.87, 42.92], [-6.62, 4.87, 41.99], [-0.92, 4.86, 41.36], [-2.79, 6.59, 41.18], [-4.66, 4.88, 40.99], [-5.51, 6.59, 40.36], [-1.41, 4.87, 39.43], [-2.26, 6.58, 38.8], [-4.13, 4.87, 38.61], [-5.99, 6.6, 38.42], [-0.31, 6.58, 37.79], [-2.76, 6.59, 36.86], [-3.63, 4.9, 36.18], [-5.48, 6.57, 36.06], [-0.8, 6.57, 35.85], [-1.72, 4.91, 35.16], [-4.2, 4.96, 34.16], [-4.93, 6.72, 33.56], [-0.19, 6.52, 33.39], [-2.24, 4.98, 33.16], [-3.04, 6.82, 32.57], [-9.08, 1.43, 49.5], [-9.95, 6.59, 49.09], [-11.98, 1.44, 48.89], [-7.2, 1.43, 48.68], [-7.98, 6.59, 48.01], [-10.47, 6.59, 47.14], [-11.32, 1.43, 46.5], [-0.12, 6.59, 46.28], [-8.52, 6.59, 46.08], [-9.38, 1.43, 45.48], [-11.83, 1.43, 44.55], [-12.68, 6.58, 43.93], [-8.0, 6.59, 43.74], [-9.87, 1.44, 43.55], [-10.72, 6.59, 42.92], [-0.07, 6.59, 41.99], [-7.47, 6.58, 41.36], [-9.34, 1.43, 41.18], [-11.2, 6.6, 40.99], [-12.05, 1.43, 40.36], [-7.95, 6.59, 39.43], [-8.8, 1.42, 38.8], [-10.67, 6.59, 38.61], [-12.54, 1.44, 38.42], [-6.83, 1.44, 37.79], [-9.27, 1.42, 36.86], [-10.15, 6.6, 36.22], [-11.96, 1.35, 36.11], [-7.34, 1.43, 35.86], [-8.17, 6.56, 35.18], [-10.68, 6.6, 34.26], [-11.53, 1.36, 33.53], [-6.69, 1.61, 33.71], [-8.67, 6.57, 33.22], [-9.62, 1.33, 32.49], [-2.54, 3.15, 49.5], [-3.4, 1.43, 49.09], [-5.44, 3.16, 48.89], [-0.66, 3.15, 48.68], [-1.44, 1.43, 48.01], [-3.93, 1.43, 47.14], [-4.78, 3.15, 46.5], [-6.66, 1.43, 46.28], [-1.98, 1.43, 46.08], [-2.84, 3.15, 45.48], [-5.28, 3.15, 44.55], [-6.13, 1.42, 43.93], [-1.46, 1.43, 43.74], [-3.33, 3.16, 43.55], [-4.18, 1.43, 42.92], [-6.62, 1.43, 41.99], [-0.92, 1.42, 41.36], [-2.79, 3.15, 41.18], [-4.66, 1.44, 40.99], [-5.51, 3.15, 40.36], [-1.41, 1.43, 39.43], [-2.26, 3.14, 38.8], [-4.13, 1.43, 38.61], [-5.99, 3.16, 38.42], [-0.31, 3.16, 37.79], [-2.75, 3.17, 36.84], [-3.58, 1.43, 36.26], [-5.45, 3.27, 36.03], [-0.83, 3.19, 35.84], [-1.61, 1.42, 35.24], [-4.1, 1.45, 34.34], [-4.84, 3.14, 33.6], [-0.09, 3.13, 33.69], [-1.98, 1.47, 33.3], [-2.95, 3.12, 32.9], [-9.08, 4.87, 49.5], [-9.95, 3.15, 49.09], [-11.98, 4.88, 48.89], [-7.2, 4.87, 48.68], [-7.98, 3.15, 48.01], [-10.47, 3.15, 47.14], [-11.32, 4.87, 46.5], [-0.12, 3.15, 46.28], [-8.52, 3.15, 46.08], [-9.38, 4.87, 45.48], [-11.83, 4.87, 44.55], [-12.68, 3.14, 43.93], [-8.0, 3.15, 43.74], [-9.87, 4.88, 43.55], [-10.72, 3.15, 42.92], [-0.07, 3.15, 41.99], [-7.47, 3.14, 41.36], [-9.34, 4.87, 41.18], [-11.2, 3.16, 40.99], [-12.05, 4.87, 40.36], [-7.95, 3.15, 39.43], [-8.8, 4.86, 38.8], [-10.67, 3.15, 38.61], [-12.54, 4.88, 38.42], [-6.87, 4.88, 37.82], [-9.29, 4.87, 36.85], [-10.13, 3.11, 36.24], [-11.98, 4.83, 36.02], [-7.37, 4.88, 35.9], [-8.17, 3.18, 35.22], [-10.62, 2.96, 34.28], [-11.35, 4.77, 33.71], [-6.61, 5.67, 32.62], [-8.67, 2.97, 33.25], [-9.39, 4.77, 33.15]], "largest_force_eV_per_A": 0.064}, "notes_on_the_results": {"warnings": ["The crystals have begun to react or mix, and the values include that. These atoms have lost at least half of their shortest bonds to their own crystal, and are bonded to the other: 1 Mg of MgAl₂C₂ (from C to As)."]}, "run_times": ["structure search with the learned potential PET-MAD and D3 (220 atoms): 637 s on 16 vCPUs (AMD EPYC).", "r²SCAN+rVV10 potentials and edges of a bulk crystal in our DFT code, 2 runs (5 to 10 atoms): 4 to 11 s each on 16 vCPUs (AMD EPYC).", "HSE06 band edges of a bulk crystal in our DFT code, 2 runs (5 to 10 atoms): 6 to 13 s each on 16 vCPUs (AMD EPYC).", "r²SCAN+rVV10 relaxation of a slab in our DFT code, 3 runs (80 to 220 atoms): 106 to 672 s each on 16 vCPUs (Intel Xeon).", "r²SCAN+rVV10 single point of a slab in our DFT code, 3 runs (80 to 220 atoms): 74 to 518 s each on 16 vCPUs (Intel Xeon)."]}